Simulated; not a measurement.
{"property": "how strain changes a point defect's energies", "host": "3C-SiC", "formula": "SiC", "defect": "O on a site of C", "symbol": "O_C", "method": "Plane-wave PAW DFT, in a supercell of 256 sites with one k-point away from Γ, Gaussian smearing of 0.01 eV and no symmetry, at 0 K and without vibrations, dispersion or spin–orbit coupling. Each charge starts from its own lowest site, structure and spin, which a search of many sites, rebonded shapes and random moves had found in r²SCAN and HSE06, without strain and with an older build. HSE06 relaxed the atoms to 0.005 eV/Å without strain, and to 0.01 at each strain of the series. DD-r²SCAN and r²SCAN each moved the atoms again, without strain. Each method has its own lattice and elastic constants, and its cutoff's middle is 510 eV in HSE06, 570 eV in DD-r²SCAN and 570 eV in r²SCAN. DD-r²SCAN is a dielectric-dependent global hybrid on r²SCAN, whose 15.3% of exact exchange is the inverse of r²SCAN's optical permittivity. G₀W₀ gives only the slope of the host's gap, on r²SCAN's orbitals and lattice and among 6×6×6 k-points. Each relaxed cell was searched for lower electronic states, with an open shell's net spin held. A strained one starts from the unstrained structure and magnetic order, so another form may come lower under strain. Dipoles come from the stress less the perfect supercell's, averaged over the defect's own symmetry. Charged formation energies have Kumagai and Oba's correction, with r²SCAN's static permittivity and its slope in the strain. Their dipoles take the band edge's own slope, in place of the program's estimated offset.", "known_error": "Against measurements, and as a share of their mean size, HSE06 missed the volumes of 12 dopants in Si, Ge, GaAs and diamond by 20% on average, the pressure shifts of 16 levels in Si, Ge, GaAs and InP by 19%, and the traceless dipoles of 6 defects in Si and diamond by 26%, with every clear sign right. Most of those levels' shifts are largely the band's own. No other host was checked, and so no oxide or nitride.", "definitions": "Strain and stress are positive in tension. The conventional cell's a lies along x and its b in the plane of x and y, and tensors are listed as xx, yy, zz, yz, xz and xy. The elastic dipole is minus the formation energy's slope in the strain, with the atoms' chemical potentials fixed. The relaxation volume is that energy's slope in the pressure, where 1 Å³ is 6.24 meV/GPa. It's the crystal's change of volume at a fixed number of sites. An atom's listed neighbours are only its nearest, and may leave out bonds that are over about a tenth longer. A charged defect's values depend on where its electrons go, and have the Fermi level tied to the valence band's top unless they name the conduction band. Where a strain splits either edge, dipoles and slopes take its mean, while the series takes the highest valence state and the lowest conduction one. Under biaxial strain the crystal is a film on the named plane with a free face, and under uniaxial stress a bar along the named direction with free sides, both by linear elasticity. Slopes are for the printed orientation under each equivalent plane or direction. The series takes at each sign the one that lowers the energy most, as if the defect could turn. Each charge is oriented and turned by itself, so the difference of two charges' printed slopes needn't be a level's.", "notes": [], "host_crystal": {"space_group": "F-43m", "a_b_c_Å": {"HSE06": [4.349, 4.349, 4.349], "DD-r²SCAN": [4.344, 4.344, 4.344], "r²SCAN": [4.357, 4.357, 4.357]}, "volume_per_atom_Å3": {"HSE06": 10.28, "DD-r²SCAN": 10.25, "r²SCAN": 10.34}, "bulk_modulus_GPa": {"HSE06": 232, "DD-r²SCAN": 235, "r²SCAN": 226}, "elastic_constants_in_HSE06_GPa": {"C11": 416, "C12": 140, "C44": 259}, "band_gap_eV": {"HSE06": 2.22, "DD-r²SCAN": 2.6, "r²SCAN": 1.72}, "gap_under_pressure_meV_per_GPa": {"HSE06": -2.6, "DD-r²SCAN": -1.9, "r²SCAN": -2.8, "G₀W₀": -0.7}, "dipole_to_add_per_unit_charge_for_the_conduction_band_in_HSE06_eV": [-0.6, -0.6, -0.6, 0.0, 0.0, 0.0]}, "states": [{"charge": 2, "net_spin_μB": 0, "structure_in_HSE06": {"point_group_within_0.04_Å": "-43m", "in_words": "One O has 4 Si at 2.00 Å, and lies on a site of C, which in the perfect crystal has 4 neighbours at a mean 1.88 Å.", "nearest_atoms_Å": ["O 0.00 0.00 0.00", "Si 1.15 1.15 -1.15", "Si 1.15 -1.15 1.15", "Si -1.15 -1.15 -1.15", "Si -1.15 1.15 1.15"]}, "Bader_charges_and_volumes_in_HSE06": "O -1.69 e and 13.0 Å³; the perfect host's C -2.86 e and 16.3 Å³; the perfect host's Si +2.86 e and 4.3 Å³", "elastic_dipole_eV": {"HSE06": [-2.3, -2.3, -2.3, 0.0, 0.0, 0.0], "DD-r²SCAN": [-2.4, -2.4, -2.4, 0.0, 0.0, 0.0], "r²SCAN": [-1.8, -1.8, -1.8, 0.0, 0.0, 0.0]}, "relaxation_volume_Å3": {"HSE06": -1.6, "DD-r²SCAN": -1.7, "r²SCAN": -1.2}, "relaxation_volume_with_the_Fermi_level_at_the_conduction_band_Å3": {"HSE06": -2.4, "DD-r²SCAN": -2.3, "r²SCAN": -2.1}, "slopes_of_the_formation_energy": {"meV_per_%_of_biaxial_strain": {"(0 0 1), (0 1 0), (1 0 0)": {"HSE06": 30, "DD-r²SCAN": 33, "r²SCAN": 24}}, "meV_per_%_of_strain_under_uniaxial_stress": {"[1 1 0], [1 -1 0], [1 0 -1], [0 1 1], [0 1 -1], [1 0 1]": {"HSE06": 16, "DD-r²SCAN": 17, "r²SCAN": 13}}}}, {"charge": 1, "net_spin_μB": 1, "structure_in_HSE06": {"point_group_within_0.04_Å": "-43m", "in_words": "One O has 4 Si at 2.00 to 2.01 Å, and lies on a site of C, which in the perfect crystal has 4 neighbours at a mean 1.88 Å.", "nearest_atoms_Å": ["O 0.00 0.00 0.00", "Si 1.16 1.16 -1.16", "Si 1.16 -1.16 1.16", "Si -1.16 -1.16 -1.16", "Si -1.16 1.16 1.16"]}, "Bader_charges_and_volumes_in_HSE06": "O -1.72 e and 13.1 Å³", "elastic_dipole_eV": {"HSE06": [-1.6, -1.6, -1.6, 0.0, 0.0, 0.0], "DD-r²SCAN": [-1.6, -1.6, -1.6, 0.0, 0.0, 0.0], "r²SCAN": [-1.2, -1.2, -1.2, 0.0, 0.0, 0.0]}, "relaxation_volume_Å3": {"HSE06": -1.1, "DD-r²SCAN": -1.1, "r²SCAN": -0.8}, "relaxation_volume_with_the_Fermi_level_at_the_conduction_band_Å3": {"HSE06": -1.5, "DD-r²SCAN": -1.4, "r²SCAN": -1.3}, "slopes_of_the_formation_energy": {"meV_per_%_of_biaxial_strain": {"(0 0 1), (0 1 0), (1 0 0)": {"HSE06": 21, "DD-r²SCAN": 22, "r²SCAN": 16}}, "meV_per_%_of_strain_under_uniaxial_stress": {"[1 1 0], [1 -1 0], [1 0 -1], [0 1 1], [0 1 -1], [1 0 1]": {"HSE06": 11, "DD-r²SCAN": 11, "r²SCAN": 8}}}}, {"charge": 0, "net_spin_μB": 0, "structure_in_HSE06": {"point_group_within_0.04_Å": "3m", "in_words": "One O has 3 Si at 1.87 Å, and lies 0.29 Å from a site of C, which in the perfect crystal has 4 neighbours at a mean 1.88 Å. The host's other largest moves are Si by 0.41 Å.", "nearest_atoms_Å": ["O 0.00 0.00 0.00", "Si 0.97 0.97 -1.26", "Si 0.97 -1.26 0.97", "Si -1.27 0.97 0.97", "Si -1.49 -1.49 -1.49"]}, "Bader_charges_and_volumes_in_HSE06": "O -1.73 e and 12.9 Å³", "elastic_dipole_eV": {"HSE06": [0.7, 0.7, 0.7, 4.0, 4.0, 4.0], "DD-r²SCAN": [1.1, 1.1, 1.1, 4.4, 4.4, 4.4], "r²SCAN": [0.9, 0.9, 0.9, 4.0, 4.0, 4.0]}, "relaxation_volume_Å3": {"HSE06": 0.5, "DD-r²SCAN": 0.8, "r²SCAN": 0.7}, "slopes_of_the_formation_energy": {"meV_per_%_of_biaxial_strain": {"(0 0 1), (0 1 0), (1 0 0)": {"HSE06": -9, "DD-r²SCAN": -15, "r²SCAN": -12}}, "meV_per_%_of_strain_under_uniaxial_stress": {"[1 1 0], [0 1 1], [1 0 1]": {"HSE06": -42, "DD-r²SCAN": -49, "r²SCAN": -44}, "[1 -1 0], [1 0 -1], [0 1 -1]": {"HSE06": 33, "DD-r²SCAN": 34, "r²SCAN": 31}}}}], "levels": [{"transition": "(+2/+1)", "above_the_valence_band_eV": {"HSE06": 1.97, "DD-r²SCAN": 2.2, "r²SCAN": 1.53}, "growth_of_its_distance_from_the_valence_band_meV_per_GPa": {"HSE06": 3, "DD-r²SCAN": 4, "r²SCAN": 3}, "growth_of_its_distance_from_the_conduction_band_meV_per_GPa": {"HSE06": -5, "DD-r²SCAN": -5, "r²SCAN": -5}}, {"transition": "(+1/0)", "notes": ["In HSE06 and r²SCAN it lies outside the gap."], "above_the_valence_band_eV": {"HSE06": 2.32, "DD-r²SCAN": 2.48, "r²SCAN": 1.87}, "growth_of_its_distance_from_the_valence_band_meV_per_GPa": {"HSE06": 10, "DD-r²SCAN": 12, "r²SCAN": 9}, "growth_of_its_distance_from_the_conduction_band_meV_per_GPa": {"HSE06": -12, "DD-r²SCAN": -13, "r²SCAN": -12}}], "agreement_of_the_methods": "Each of the defect's volumes and slopes has 3 methods. Of the 15 that aren't close to zero, they agree on every sign, and their range is a median 25% of the largest size. They agree on the order of the charges' volumes.", "series_in_HSE06": {"hydrostatic_pressure": {"volume_change_%": [-1.5, 0.0, 1.5], "pressure_GPa": [3.59, 0.0, -3.37], "band_gap_eV": [2.214, 2.224, 2.232], "charge_+2": {"change_in_formation_energy_meV": [-34, 0, 32], "the_same_at_the_conduction_band_meV": [-54, 0, 48], "mean_distance_from_O_to_its_4_nearest_Si_Å": [1.987, 1.999, 2.012]}, "charge_+1": {"change_in_formation_energy_meV": [-25, 0, 22], "the_same_at_the_conduction_band_meV": [-34, 0, 30], "mean_distance_from_O_to_its_4_nearest_Si_Å": [1.991, 2.003, 2.016]}, "charge_0": {"change_in_formation_energy_meV": [8, 0, -12], "mean_distance_from_O_to_its_3_nearest_Si_Å": [1.867, 1.871, 1.876]}, "(+2/+1)_above_the_valence_band_eV": [1.985, 1.975, 1.965], "(+1/0)_above_the_valence_band_eV": [2.356, 2.323, 2.289], "notes": ["At -1.5%, 0 and +1.5%, (+1/0) lies in the conduction band, so the charge 0 isn't stable in the gap there, though the supercell holds it."]}, "biaxial_strain_on_(0 0 1)_unless_another_is_named": {"strain_%": [-2.0, -1.0, 0.0, 1.0, 2.0], "stress_GPa": [-9.89, -4.78, 0.0, 4.47, 8.65], "volume_change_per_unit_strain": 1.33, "band_gap_eV": [2.02, 2.123, 2.224, 2.052, 1.89], "rise_of_the_valence_top_beyond_its_mean_slope_meV": [89, 42, 0, 77, 153], "what_spin–orbit_coupling_would_add_to_that_rise_meV": [0, 0, 0, -4, -4], "charge_+2": {"change_in_formation_energy_meV": [97, 49, 0, 178, 340], "the_same_at_the_conduction_band_meV": [-310, -152, 0, -166, -328], "mean_distance_from_O_to_its_4_nearest_Si_Å": [1.977, 1.988, 1.999, 2.011, 2.022]}, "charge_+1": {"change_in_formation_energy_meV": [5, 10, 0, 87, 151], "the_same_at_the_conduction_band_meV": [-198, -90, 0, -85, -183], "mean_distance_from_O_to_its_4_nearest_Si_Å": [1.98, 1.992, 2.003, 2.014, 2.024]}, "charge_0": {"change_in_formation_energy_meV": [-46, -7, 0, -24, -77], "mean_distance_from_O_to_its_3_nearest_Si_Å": [1.869, 1.868, 1.871, 1.877, 1.885]}, "(+2/+1)_above_the_valence_band_eV": [1.883, 1.936, 1.975, 1.884, 1.786], "(+1/0)_above_the_valence_band_eV": [2.272, 2.306, 2.323, 2.212, 2.096], "notes": ["At -2%, -1%, 0, +1% and +2%, (+1/0) lies in the conduction band, so the charge 0 isn't stable in the gap there, though the supercell holds it."]}, "uniaxial_stress_along_[1 1 0]_unless_another_is_named": {"strain_%": [-1.0, 0.0, 1.0], "stress_GPa": [-5.02, 0.0, 4.76], "volume_change_per_unit_strain": 0.7, "band_gap_eV": [2.122, 2.224, 2.128], "rise_of_the_valence_top_beyond_its_mean_slope_meV": [70, 0, 40], "what_spin–orbit_coupling_would_add_to_that_rise_meV": [-5, 0, -4], "charge_+2": {"change_in_formation_energy_meV": [120, 0, 91], "the_same_at_the_conduction_band_meV": [-83, 0, -100], "mean_distance_from_O_to_its_4_nearest_Si_Å": [1.994, 1.999, 2.006]}, "charge_+1": {"change_in_formation_energy_meV": [50, 0, 40], "the_same_at_the_conduction_band_meV": [-52, 0, -55], "mean_distance_from_O_to_its_4_nearest_Si_Å": [1.999, 2.003, 2.011]}, "charge_0": {"direction": ["[1 -1 0]", null, "[1 1 0]"], "change_in_formation_energy_meV": [-39, 0, -54], "mean_distance_from_O_to_its_3_nearest_Si_Å": [1.863, 1.871, 1.868]}, "(+2/+1)_above_the_valence_band_eV": [1.904, 1.975, 1.924], "(+1/0)_above_the_valence_band_eV": [2.235, 2.323, 2.229], "notes": ["At -1%, 0 and +1%, (+1/0) lies in the conduction band, so the charge 0 isn't stable in the gap there, though the supercell holds it."]}}, "run_times": ["HSE06 relaxation and search for lower states of the perfect supercell, in the DFT code (256 atoms): 37 s on one H200.", "HSE06 relaxation and search for lower states, in the DFT code, 3 runs (256 atoms): 32 to 39 s each on one H200.", "HSE06 relaxations and searches for lower states under strain of the perfect supercell, in the DFT code, 3 runs (256 atoms): 50 to 97 s each on one H200.", "HSE06 relaxations and searches for lower states under strain of the perfect supercell, in the DFT code (256 atoms): 57 s on one H100.", "HSE06 relaxations and searches for lower states under strain, in the DFT code, 3 runs (256 atoms): 186 to 287 s each on one H200.", "DD-r²SCAN relaxation and search for lower states of the perfect supercell, in the DFT code (256 atoms): 44 s on one H200.", "DD-r²SCAN relaxation and search for lower states, in the DFT code, 3 runs (256 atoms): 41 to 73 s each on one H200.", "r²SCAN relaxation and search for lower states of the perfect supercell, in the DFT code (256 atoms): 160 s on 8 vCPUs (AMD EPYC).", "r²SCAN relaxation and search for lower states, in the DFT code, 3 runs (256 atoms): 263 to 398 s each on 8 vCPUs (AMD EPYC)."]}